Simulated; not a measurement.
{"material": "F-43m InAs(110) on Fd-3m ZnGa₂O₄(110)", "family": "junctions of semiconductors and insulators", "design": {"substrate": "ZnGa2O4", "film": "InAs", "fit": 1}, "method": "One abrupt interface between two stoichiometric slabs in vacuum, at 0 K, with the film strained to the substrate. Indices are on the axes of each space group's standard setting. Each crystal was relaxed beforehand in r²SCAN+rVV10 in VASP. The learned potential PET-MAD ranked its faces and endings, and with D3 chose the arrangement, and but for magnetic metals and some other magnets set the film's thinning and inner displacements and each slab's far face, which DFT holds as they are. r²SCAN+rVV10 in our DFT code (PAW, 480 eV, dipole correction) relaxed up to 6 Å on each side of the interface, and the same atoms of each slab alone, for up to three pairs of endings. The values are those of the pair with the highest work of separation less the cost of its two cuts, which is the potential's less what the bare slabs gain in DFT. Band edges are those of the unstrained bulk crystals in HSE06, plus any spin–orbit shift from r²SCAN in VASP, lined up by the atoms' potentials in each slab's middle, and followed to the interface along any field there.", "check_against_measurements": {"summary": "The valence offsets were compared with published measurements on 103 pairs, whatever face was measured, and the conduction offsets on 40, many of them derived from measured gaps. They were 0.91 and 0.93 eV off (root mean square). Half of the valence offsets were within 0.38 eV, but 19 missed by over 1 eV, and the worst by 3.9 eV. Sorted afterwards, those with a face that is said to be made neutral by a partly filled plane, or with a warning of a field, did no better than predicting no change, and those with a gap of over 6 eV were about 1.2 eV off. The work and the dipole are unchecked. About a fifth of the library was added after this comparison: most of its magnets, ordered alloys and semimetals, every crystal of over 24 atoms, and those with Pr, Nd or a noble gas.", "properties": {"valence offset": {"bar": "missed, with a mean error in a change of 0.92 eV, against a bar of 0.35 and 1.76 for predicting no change", "least_change_taken_as_resolved": "0.95 eV"}, "conduction offset": {"bar": "missed, with a mean error in a change of 0.70 eV, against a bar of 0.35 and 1.42 for predicting no change", "least_change_taken_as_resolved": "0.95 eV"}}}, "known_limit": "Our DFT code often warns that a k-mesh, which is shifted off Γ, lacks the crystal's symmetry. For 107 bulk crystals with that warning, the HSE06 gaps were within 0.1 eV of VASP's. Its effect on the slabs is untested.", "warnings": ["Nothing tests how far the two crystals would react in time, or whether this interface could be grown. Other faces, endings or oxygen contents can give very different values."], "caution": "Some of these results are doubtful; see the notes after them.", "substrate": {"formula": "ZnGa2O4", "space_group": "Fd-3m", "lattice_lengths_A": [8.322, 8.322, 8.322], "face": "(110)", "cells_in_the_ending": 1, "outer_planes_before_relaxing": "GaO₂, Zn₂Ga₂O₄ at 1.6 Å, Ga₂O₄ at 3.1 Å (the cut goes through a plane of Ga₂O₄, and leaves it partly filled, with GaO₂)", "on_the_relaxed_bare_face": "each element's outermost atom lies at a depth of 0.0 Å for O, 0.4 Å for Ga and 1.4 Å for Zn", "hse06_gap_eV": 4.42, "r2scan_rvv10_gap_without_spin_orbit_coupling_eV": 3.2, "spin_orbit_coupling_included": true, "bare_ionisation_energy_eV": 8.62, "bare_electron_affinity_eV": 4.2}, "film": {"formula": "InAs", "space_group": "F-43m", "lattice_lengths_A": [6.088, 6.088, 6.088], "face": "(110)", "cells_in_the_ending": 1, "outer_planes_before_relaxing": "InAs, InAs at 2.2 Å", "on_the_relaxed_bare_face": "each element's outermost atom lies at a depth of 0.0 Å for As and 0.8 Å for In", "note": "The lattice lengths are the unstrained crystal's, and the bare levels the strained film's.", "hse06_gap_eV": 0.29, "r2scan_rvv10_gap_without_spin_orbit_coupling_eV": 0.12, "spin_orbit_coupling_included": true, "bare_ionisation_energy_eV": 5.05, "bare_electron_affinity_eV": 4.76}, "fit": "2 cells of InAs(110) on 1 of ZnGa₂O₄(110), with [001] along [1-10], in 49.0 Å² and 142 atoms; the film is strained by −3.3% and −3.3% in the plane and +2.8% along its normal", "values": {"valence_offset_eV": 2.95, "conduction_offset_eV": -1.18, "work_of_separation_J_per_m2": 1.12, "shortest_distance_across_A": 2.16, "interface_dipole_eV": -0.62, "alignment": "straddling (type I), with the lower conduction edge in InAs and the higher valence edge in InAs"}, "standard_errors": {}, "definitions": {"valence_offset_eV": "The film's valence edge less the substrate's.", "conduction_offset_eV": "The film's conduction edge less the substrate's.", "work_of_separation_J_per_m2": "The energy to part the interface into two relaxed slabs, with the film still strained.", "shortest_distance_across_A": "The shortest distance between an atom of the substrate and one of the film.", "interface_dipole_eV": "How far joining raises the film's levels against the substrate's, from where a common vacuum level puts them."}, "search": ["the learned potential PET-MAD, with D3's dispersion, relaxed 32 placings, and has a work of separation of 1.08 J/m² for this one", "ZnGa₂O₄ ends, before relaxing and in one cell of its face, in GaO₂, Zn₂Ga₂O₄ at 1.6 Å, Ga₂O₄ at 3.1 Å (the cut goes through a plane of Ga₂O₄, and leaves it partly filled, with GaO₂)", "InAs ends, before relaxing and in one cell of its face, in InAs, InAs at 2.2 Å"], "other_endings": [], "bonding": "shortest distance across 2.16 Å (In–O, the film's atom first); contacts within 1.17 times their covalent radii and 0.7 Å of both atoms' shortest: In–O 6.1 per nm² at 2.16–2.33 Å, As–Ga 4.1 per nm² at 2.55–2.58 Å, As–Zn 2.0 per nm² at 2.69 Å", "structure": {"cell_A": [[5.885, 0.0, 0.0], [0.0, 8.322, 0.0], [0.0, 0.0, 57.6]], "symbols": "O Ga O Zn Zn Ga Ga O O O O O O Ga Ga O O Zn Zn Ga Ga O O O O O O Ga Ga O O Zn Zn Ga Ga O O O O O O Ga Ga O O Zn Zn Ga Ga O O O O O O Ga Ga O O Zn Zn Ga Ga O O O O O O Ga Ga O O Zn Zn Ga Ga O O O O O O Ga Ga O O Zn Zn Ga Ga O O O O O Ga O In As In As In As In As In As In As In As In As In As In As In As In As In As In As In As In As In As In As In As In As In As In As", "substrate_atoms": 98, "positions_from_the_learned_potential_A": [[2.95, 4.87, 6.69], [2.95, 3.18, 7.12], [2.94, 1.29, 7.07], [2.94, 6.18, 8.09], [5.88, 3.94, 8.7], [1.6, 0.92, 8.48], [4.28, 0.91, 8.48], [4.34, 2.92, 8.45], [4.46, 7.41, 8.4], [1.55, 2.93, 8.44], [1.43, 7.41, 8.4], [2.94, 1.16, 9.85], [0.0, 0.96, 9.58], [0.0, 7.22, 9.66], [2.94, 3.12, 9.93], [2.94, 5.07, 9.96], [0.0, 5.3, 9.97], [5.88, 2.03, 11.29], [2.94, 8.23, 11.37], [4.4, 5.24, 11.31], [1.49, 5.24, 11.31], [1.31, 7.18, 11.29], [1.58, 3.22, 11.33], [4.57, 7.18, 11.3], [4.31, 3.22, 11.33], [0.0, 5.3, 12.64], [2.94, 5.11, 12.64], [2.94, 3.12, 12.77], [0.0, 7.28, 12.77], [0.0, 0.95, 12.91], [2.94, 1.14, 12.91], [2.94, 6.24, 14.25], [0.0, 4.16, 14.25], [1.47, 1.04, 14.25], [4.41, 1.04, 14.25], [4.28, 3.03, 14.25], [4.55, 7.38, 14.25], [1.61, 3.03, 14.25], [1.34, 7.38, 14.25], [2.94, 1.14, 15.58], [0.0, 0.95, 15.58], [0.0, 7.28, 15.72], [2.94, 3.12, 15.72], [2.94, 5.11, 15.85], [0.0, 5.3, 15.85], [0.0, 2.08, 17.19], [2.94, 0.0, 17.19], [4.41, 5.2, 17.19], [1.47, 5.2, 17.19], [1.34, 7.19, 17.19], [1.61, 3.22, 17.19], [4.55, 7.19, 17.19], [4.28, 3.22, 17.19], [0.0, 5.3, 18.52], [2.94, 5.11, 18.52], [2.94, 3.12, 18.66], [0.0, 7.28, 18.66], [0.0, 0.95, 18.79], [2.94, 1.14, 18.79], [2.94, 6.24, 20.13], [0.0, 4.16, 20.13], [1.47, 1.04, 20.13], [4.41, 1.04, 20.13], [4.28, 3.03, 20.13], [4.55, 7.38, 20.13], [1.61, 3.03, 20.13], [1.34, 7.38, 20.13], [2.94, 1.14, 21.47], [0.0, 0.95, 21.47], [0.0, 7.28, 21.6], [2.94, 3.12, 21.6], [2.94, 5.11, 21.74], [0.0, 5.3, 21.74], [0.01, 2.06, 23.07], [2.95, 8.28, 23.04], [4.43, 5.2, 23.06], [1.48, 5.23, 23.06], [1.32, 7.2, 23.05], [1.6, 3.21, 23.07], [4.57, 7.19, 23.14], [4.3, 3.2, 23.01], [0.01, 5.3, 24.44], [2.95, 5.09, 24.36], [2.98, 3.1, 24.44], [0.02, 7.26, 24.63], [0.03, 0.98, 24.78], [2.99, 1.1, 24.72], [3.03, 6.29, 25.92], [0.11, 4.11, 25.95], [1.53, 0.92, 25.99], [4.42, 1.12, 26.01], [4.39, 3.07, 25.77], [4.6, 7.53, 26.17], [1.72, 2.94, 25.95], [1.47, 7.34, 25.84], [3.7, 1.74, 27.73], [3.04, 3.49, 27.28], [3.79, 5.19, 27.34], [5.63, 2.54, 50.15], [1.07, 4.62, 50.91], [2.22, 4.62, 48.51], [3.77, 2.54, 48.37], [5.2, 2.53, 46.17], [0.86, 4.62, 46.23], [2.23, 4.61, 44.0], [3.77, 2.53, 43.99], [5.18, 6.69, 41.78], [0.83, 4.61, 41.78], [2.23, 4.61, 39.57], [3.77, 6.69, 39.57], [5.18, 2.53, 37.36], [0.83, 4.61, 37.36], [2.23, 4.61, 35.15], [3.77, 2.53, 35.15], [5.27, 2.51, 33.02], [0.83, 4.65, 32.95], [2.22, 4.76, 30.73], [3.65, 2.59, 31.01], [5.31, 2.26, 29.11], [0.9, 4.36, 28.49], [5.63, 6.7, 50.15], [1.07, 0.46, 50.91], [2.22, 0.46, 48.51], [3.77, 6.7, 48.37], [5.2, 6.7, 46.17], [0.86, 0.45, 46.23], [2.23, 0.45, 44.0], [3.77, 6.69, 43.99], [5.18, 2.53, 41.78], [0.83, 0.45, 41.78], [2.23, 0.45, 39.57], [3.77, 2.53, 39.57], [5.18, 6.69, 37.36], [0.83, 0.45, 37.36], [2.23, 0.45, 35.15], [3.77, 6.69, 35.15], [5.13, 6.71, 32.9], [0.87, 0.4, 32.9], [2.32, 0.41, 30.66], [3.91, 6.7, 30.57], [5.24, 6.57, 28.16], [0.95, 0.34, 28.41]], "relaxed_positions_A": [[2.95, 4.87, 6.69], [2.95, 3.18, 7.12], [2.94, 1.29, 7.07], [2.94, 6.18, 8.09], [5.88, 3.94, 8.7], [1.6, 0.92, 8.48], [4.28, 0.91, 8.48], [4.34, 2.92, 8.45], [4.46, 7.41, 8.4], [1.55, 2.93, 8.44], [1.43, 7.41, 8.4], [2.94, 1.16, 9.85], [0.0, 0.96, 9.58], [0.0, 7.22, 9.66], [2.94, 3.12, 9.93], [2.94, 5.07, 9.96], [0.0, 5.3, 9.97], [5.88, 2.03, 11.29], [2.94, 8.23, 11.37], [4.4, 5.24, 11.31], [1.49, 5.24, 11.31], [1.31, 7.18, 11.29], [1.58, 3.22, 11.33], [4.57, 7.18, 11.3], [4.31, 3.22, 11.33], [0.0, 5.3, 12.64], [2.94, 5.11, 12.64], [2.94, 3.12, 12.77], [0.0, 7.28, 12.77], [0.0, 0.95, 12.91], [2.94, 1.14, 12.91], [2.94, 6.24, 14.25], [0.0, 4.16, 14.25], [1.47, 1.04, 14.25], [4.41, 1.04, 14.25], [4.28, 3.03, 14.25], [4.55, 7.38, 14.25], [1.61, 3.03, 14.25], [1.34, 7.38, 14.25], [2.94, 1.14, 15.58], [0.0, 0.95, 15.58], [0.0, 7.28, 15.72], [2.94, 3.12, 15.72], [2.94, 5.11, 15.85], [0.0, 5.3, 15.85], [0.0, 2.08, 17.19], [2.94, 0.0, 17.19], [4.41, 5.2, 17.19], [1.47, 5.2, 17.19], [1.34, 7.19, 17.19], [1.61, 3.22, 17.19], [4.55, 7.19, 17.19], [4.28, 3.22, 17.19], [0.0, 5.3, 18.52], [2.94, 5.11, 18.52], [2.94, 3.12, 18.66], [0.0, 7.28, 18.66], [0.0, 0.95, 18.79], [2.94, 1.14, 18.79], [2.94, 6.24, 20.13], [0.0, 4.16, 20.13], [1.47, 1.04, 20.13], [4.41, 1.04, 20.13], [4.28, 3.03, 20.13], [4.55, 7.38, 20.13], [1.61, 3.03, 20.13], [1.34, 7.38, 20.13], [2.94, 1.14, 21.47], [0.0, 0.95, 21.47], [0.0, 7.28, 21.6], [2.94, 3.12, 21.6], [2.94, 5.11, 21.74], [0.0, 5.3, 21.74], [0.01, 2.06, 23.09], [2.94, 8.28, 23.07], [4.43, 5.2, 23.07], [1.48, 5.23, 23.07], [1.32, 7.2, 23.04], [1.6, 3.21, 23.06], [4.57, 7.19, 23.12], [4.3, 3.2, 23.0], [0.01, 5.3, 24.43], [2.95, 5.09, 24.36], [2.98, 3.1, 24.45], [0.02, 7.26, 24.64], [0.04, 0.97, 24.77], [2.98, 1.1, 24.72], [3.03, 6.29, 25.94], [0.08, 4.13, 25.99], [1.53, 0.92, 26.0], [4.43, 1.13, 26.01], [4.4, 3.07, 25.74], [4.6, 7.54, 26.16], [1.71, 2.96, 25.95], [1.48, 7.34, 25.82], [3.74, 1.76, 27.72], [3.04, 3.49, 27.29], [3.86, 5.17, 27.3], [5.66, 2.53, 50.21], [1.1, 4.61, 50.97], [2.25, 4.61, 48.57], [3.79, 2.53, 48.43], [5.23, 2.52, 46.23], [0.89, 4.6, 46.29], [2.26, 4.6, 44.06], [3.8, 2.52, 44.06], [5.2, 6.68, 41.84], [0.86, 4.6, 41.84], [2.26, 4.6, 39.63], [3.8, 6.68, 39.63], [5.2, 2.52, 37.42], [0.86, 4.6, 37.42], [2.26, 4.6, 35.21], [3.8, 2.52, 35.21], [5.28, 2.49, 33.08], [0.84, 4.64, 33.01], [2.26, 4.74, 30.81], [3.69, 2.56, 31.03], [5.34, 2.26, 29.12], [0.95, 4.36, 28.53], [5.66, 6.69, 50.21], [1.1, 0.45, 50.97], [2.25, 0.45, 48.57], [3.79, 6.69, 48.43], [5.23, 6.68, 46.23], [0.89, 0.44, 46.29], [2.26, 0.44, 44.06], [3.8, 6.68, 44.06], [5.2, 2.52, 41.84], [0.86, 0.44, 41.84], [2.26, 0.44, 39.63], [3.8, 2.52, 39.63], [5.2, 6.68, 37.42], [0.86, 0.44, 37.42], [2.26, 0.44, 35.21], [3.8, 6.68, 35.21], [5.15, 6.7, 32.96], [0.9, 0.38, 32.94], [2.34, 0.37, 30.71], [3.96, 6.68, 30.6], [5.26, 6.57, 28.17], [0.98, 0.33, 28.42]], "largest_force_eV_per_A": 0.063}, "notes_on_the_results": {"warnings": ["ZnGa₂O₄'s bare levels, and so the dipole, are those of its partly filled plane, and may be far from a real surface's. So may the line-up, where the crystals hardly bond.", "r²SCAN all but closes InAs's gap, so its edges are less sure."]}, "run_times": ["structure search with the learned potential PET-MAD and D3 (142 atoms): 381 s on 16 vCPUs (AMD EPYC).", "r²SCAN+rVV10 potentials and edges of a bulk crystal in our DFT code, 2 runs (2 to 14 atoms): 4 s each on 16 vCPUs (AMD EPYC).", "HSE06 band edges of a bulk crystal in our DFT code, 2 runs (2 to 14 atoms): 6 to 18 s each on 16 vCPUs (AMD EPYC, Intel Xeon).", "r²SCAN+rVV10 relaxation of a slab in our DFT code, 3 runs (44 to 142 atoms): 33 to 608 s each on 16 vCPUs (AMD EPYC).", "r²SCAN+rVV10 single point of a slab in our DFT code, 3 runs (44 to 142 atoms): 39 to 355 s each on 16 vCPUs (AMD EPYC)."]}